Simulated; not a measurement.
{"formula": "BaZnIn2Sn", "space_group": "I4mm", "property": "Bader charges", "method": {"name": "r²SCAN, with Bader's analysis of the density", "program": "our DFT code", "known_error": "In our tests on over 100 crystals, our DFT code's and VASP's mean charges of an element differed by 0.01 e in the median, and by about 0.3 e at most, in perchlorates, where our DFT code's match a calculation with all the electrons."}, "notes": ["A Bader charge is not an oxidation state: in a salt it's usually smaller, and in an alloy it also counts how the atoms share the space.", "Our own script averages the atoms' charges, and gives any maximum of the density on a bond between two like atoms of a non-metal or metalloid to those atoms.", "Electrons between the atoms, as in an electride, count as an atom's unless the density has a maximum there.", "The values leave out spin–orbit coupling."], "values": {"mean_charges_e": {"Ba": 1.25, "Zn": -0.27, "In": -0.13, "Sn": -0.72}, "mean_basin_volumes_Å3": {"Ba": 28.8, "Zn": 21.0, "In": 27.8, "Sn": 33.7}}, "structure": {"cell": {"a": 4.89, "c": 11.639}, "sites": [["Ba", "2a", 0, 0, 0], ["Zn", "2a", 0, 0, 0.3719], ["In", "4b", 0, 0.5, 0.2579], ["Sn", "2a", 0, 0, 0.6034]], "relaxed_in": "r²SCAN", "starting_structure": "a guess, made by putting other elements into another crystal's structure, and relaxing or resizing it with learned potentials"}, "ground_state": {"method": "r²SCAN", "program": "our DFT code", "energy_above_hull_meV_per_atom": 7, "magnetic_order": "none"}, "run_times": {"this_property": ["Our DFT code, r²SCAN single point with Bader charges (5 atoms, 600 k-points): 25 s on 4 vCPUs (AMD EPYC)."]}}